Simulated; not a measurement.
{"material": "Fm-3m KCl(110) on Cmc2₁ ZrGeTe₄(010)", "family": "junctions of semiconductors and insulators", "design": {"substrate": "ZrGeTe4", "film": "KCl", "fit": 1}, "method": "One abrupt interface between two stoichiometric slabs in vacuum, at 0 K, with the film strained to the substrate. Indices are on the axes of each space group's standard setting. Each crystal was relaxed beforehand in r²SCAN+rVV10 in VASP. The learned potential PET-MAD ranked its faces and endings, and with D3 chose the arrangement, and but for magnetic metals and some other magnets set the film's thinning and inner displacements and each slab's far face, which DFT holds as they are. r²SCAN+rVV10 in our DFT code (PAW, 480 eV, dipole correction) relaxed up to 6 Å on each side of the interface, and the same atoms of each slab alone, for up to three pairs of endings. The values are those of the pair with the highest work of separation less the cost of its two cuts, which is the potential's less what the bare slabs gain in DFT. Band edges are those of the unstrained bulk crystals in HSE06, plus any spin–orbit shift from r²SCAN in VASP, lined up by the atoms' potentials in each slab's middle, and followed to the interface along any field there.", "check_against_measurements": {"summary": "The valence offsets were compared with published measurements on 103 pairs, whatever face was measured, and the conduction offsets on 40, many of them derived from measured gaps. They were 0.91 and 0.93 eV off (root mean square). Half of the valence offsets were within 0.38 eV, but 19 missed by over 1 eV, and the worst by 3.9 eV. Sorted afterwards, those with a face that is said to be made neutral by a partly filled plane, or with a warning of a field, did no better than predicting no change, and those with a gap of over 6 eV were about 1.2 eV off. The work and the dipole are unchecked. About a fifth of the library was added after this comparison: most of its magnets, ordered alloys and semimetals, every crystal of over 24 atoms, and those with Pr, Nd or a noble gas.", "properties": {"valence offset": {"bar": "missed, with a mean error in a change of 0.92 eV, against a bar of 0.35 and 1.76 for predicting no change", "least_change_taken_as_resolved": "0.95 eV"}, "conduction offset": {"bar": "missed, with a mean error in a change of 0.70 eV, against a bar of 0.35 and 1.42 for predicting no change", "least_change_taken_as_resolved": "0.95 eV"}}}, "known_limit": "Our DFT code often warns that a k-mesh, which is shifted off Γ, lacks the crystal's symmetry. For 107 bulk crystals with that warning, the HSE06 gaps were within 0.1 eV of VASP's. Its effect on the slabs is untested.", "warnings": ["Spin–orbit coupling may close or invert ZrGeTe₄'s gap, which these edges don't allow for, so they may be out by a few tenths of an eV.", "Nothing tests how far the two crystals would react in time, or whether this interface could be grown. Other faces, endings or oxygen contents can give very different values."], "substrate": {"formula": "ZrGeTe4", "space_group": "Cmc2_1", "lattice_lengths_A": [3.995, 16.255, 11.091], "face": "(010)", "cells_in_the_ending": 1, "outer_planes_before_relaxing": "Te, Te at 1.3 Å, Te at 1.7 Å, Zr at 2.2 Å", "on_the_relaxed_bare_face": "each element's outermost atom lies at a depth of 0.0 Å for Te, 2.2 Å for Zr and 3.4 Å for Ge", "hse06_gap_eV": 0.64, "r2scan_rvv10_gap_without_spin_orbit_coupling_eV": 0.45, "spin_orbit_coupling_included": true, "bare_ionisation_energy_eV": 4.75, "bare_electron_affinity_eV": 4.12}, "film": {"formula": "KCl", "space_group": "Fm-3m", "lattice_lengths_A": [6.24, 6.24, 6.24], "face": "(110)", "cells_in_the_ending": 1, "outer_planes_before_relaxing": "KCl, KCl at 2.2 Å", "on_the_relaxed_bare_face": "each element's outermost atom lies at a depth of 0.0 Å for Cl and 0.1 Å for K", "note": "The lattice lengths are the unstrained crystal's, and the bare levels the strained film's.", "hse06_gap_eV": 6.59, "r2scan_rvv10_gap_without_spin_orbit_coupling_eV": 5.81, "spin_orbit_coupling_included": false, "bare_ionisation_energy_eV": 7.25, "bare_electron_affinity_eV": 0.66}, "fit": "3 cells of KCl(110) on 2 of ZrGeTe₄(010), with [1-1-2] along [100], in 88.6 Å² and 126 atoms; the film is strained by +4.5% and +2.6% in the plane and −2.3% along its normal", "values": {"valence_offset_eV": -2.87, "conduction_offset_eV": 3.09, "work_of_separation_J_per_m2": 0.16, "shortest_distance_across_A": 3.18, "interface_dipole_eV": -0.37, "alignment": "straddling (type I), with the lower conduction edge in ZrGeTe₄ and the higher valence edge in ZrGeTe₄"}, "standard_errors": {}, "definitions": {"valence_offset_eV": "The film's valence edge less the substrate's.", "conduction_offset_eV": "The film's conduction edge less the substrate's.", "work_of_separation_J_per_m2": "The energy to part the interface into two relaxed slabs, with the film still strained.", "shortest_distance_across_A": "The shortest distance between an atom of the substrate and one of the film.", "interface_dipole_eV": "How far joining raises the film's levels against the substrate's, from where a common vacuum level puts them."}, "search": ["the learned potential PET-MAD, with D3's dispersion, relaxed 32 placings, and has a work of separation of 0.19 J/m² for this one", "ZrGeTe₄ ends, before relaxing and in one cell of its face, in Te, Te at 1.3 Å, Te at 1.7 Å, Zr at 2.2 Å", "KCl ends, before relaxing and in one cell of its face, in KCl, KCl at 2.2 Å"], "other_endings": [], "bonding": "shortest distance across 3.18 Å (Cl–Te, the film's atom first); contacts within 1.17 times their covalent radii and 0.7 Å of both atoms' shortest: K–Te 3.4 per nm² at 3.38–3.93 Å", "structure": {"cell_A": [[7.99, 0.0, 0.0], [0.0, 11.091, 0.0], [0.0, 0.0, 57.6]], "symbols": "Te Te Te Zr Te Ge Ge Te Zr Te Te Te Te Te Te Zr Te Ge Ge Te Zr Te Te Te Te Te Te Zr Te Ge Ge Te Zr Te Te Te Te Te Te Zr Te Ge Ge Te Zr Te Te Te Te Te Te Zr Te Ge Ge Te Zr Te Te Te Te Te Te Zr Te Ge Ge Te Zr Te Te Te K Cl K Cl K Cl K Cl K Cl K Cl K Cl K Cl K Cl K Cl K Cl K Cl K Cl K Cl K Cl K Cl K Cl K Cl K Cl K Cl K Cl K Cl K Cl K Cl K Cl K Cl K Cl", "substrate_atoms": 72, "positions_from_the_learned_potential_A": [[4.0, 10.73, 7.19], [4.0, 2.08, 8.42], [1.99, 8.04, 8.78], [2.0, 0.02, 9.31], [2.0, 4.7, 10.43], [3.99, 7.69, 10.54], [2.0, 2.13, 11.23], [4.0, 10.26, 11.35], [4.0, 5.55, 12.45], [4.0, 2.52, 12.97], [2.0, 7.61, 13.3], [2.0, 5.22, 14.64], [2.0, 10.76, 15.23], [2.0, 2.07, 16.56], [0.0, 8.07, 16.89], [4.0, 0.01, 17.41], [0.0, 4.7, 18.55], [2.0, 7.66, 18.65], [0.0, 2.12, 19.35], [2.0, 10.24, 19.45], [2.0, 5.55, 20.58], [2.0, 2.52, 21.1], [4.0, 7.61, 21.43], [4.0, 5.22, 22.76], [4.0, 10.76, 23.36], [4.0, 2.07, 24.69], [2.0, 8.07, 25.02], [2.0, 11.09, 25.51], [2.0, 4.68, 26.62], [4.0, 7.69, 26.76], [1.98, 2.12, 27.44], [4.01, 10.25, 27.56], [3.98, 5.56, 28.65], [3.99, 2.49, 29.21], [1.98, 7.66, 29.46], [2.04, 5.28, 30.85], [0.01, 10.73, 7.19], [0.0, 2.08, 8.42], [5.99, 8.04, 8.78], [5.99, 0.02, 9.31], [5.99, 4.7, 10.43], [7.99, 7.69, 10.54], [5.99, 2.13, 11.23], [0.0, 10.26, 11.35], [7.99, 5.55, 12.45], [7.99, 2.52, 12.97], [5.99, 7.61, 13.3], [5.99, 5.22, 14.64], [5.99, 10.76, 15.23], [5.99, 2.07, 16.56], [4.0, 8.07, 16.89], [7.99, 0.01, 17.41], [4.0, 4.7, 18.55], [5.99, 7.66, 18.65], [4.0, 2.12, 19.35], [5.99, 10.24, 19.45], [5.99, 5.55, 20.58], [5.99, 2.52, 21.1], [7.99, 7.61, 21.43], [7.99, 5.22, 22.76], [7.99, 10.76, 23.36], [7.99, 2.07, 24.69], [5.99, 8.07, 25.02], [5.99, 0.0, 25.52], [5.99, 4.69, 26.61], [7.98, 7.68, 26.76], [6.0, 2.13, 27.45], [7.98, 10.24, 27.56], [0.01, 5.55, 28.66], [0.01, 2.5, 29.22], [5.99, 7.58, 29.62], [5.96, 5.05, 30.66], [7.66, 5.08, 50.36], [2.34, 3.24, 50.41], [3.67, 5.09, 48.36], [1.0, 6.94, 48.34], [7.66, 5.09, 46.16], [2.33, 3.24, 46.16], [3.66, 5.09, 44.0], [1.0, 6.94, 44.0], [7.66, 5.09, 41.84], [2.33, 3.24, 41.84], [3.66, 5.09, 39.69], [1.0, 6.94, 39.69], [7.65, 5.08, 37.56], [2.31, 3.23, 37.53], [3.67, 5.05, 35.37], [1.05, 6.98, 35.43], [7.71, 5.13, 33.56], [2.4, 3.16, 33.25], [2.34, 8.78, 50.36], [5.0, 6.93, 50.41], [6.33, 8.79, 48.36], [3.67, 10.63, 48.34], [2.33, 8.79, 46.16], [4.99, 6.94, 46.16], [6.33, 8.79, 44.0], [3.66, 10.63, 44.0], [2.33, 8.79, 41.84], [4.99, 6.94, 41.84], [6.33, 8.79, 39.69], [3.66, 10.63, 39.69], [2.37, 8.81, 37.52], [5.01, 6.92, 37.57], [6.35, 8.84, 35.36], [3.68, 10.65, 35.27], [2.29, 8.77, 33.19], [4.93, 6.99, 33.46], [5.0, 1.39, 50.36], [7.67, 10.63, 50.41], [1.01, 1.39, 48.36], [6.33, 3.24, 48.34], [4.99, 1.39, 46.16], [7.66, 10.63, 46.16], [1.0, 1.39, 44.0], [6.33, 3.24, 44.0], [4.99, 1.39, 41.84], [7.66, 10.63, 41.84], [1.0, 1.39, 39.69], [6.33, 3.24, 39.69], [4.99, 1.37, 37.51], [7.67, 10.65, 37.57], [1.01, 1.33, 35.29], [6.31, 3.18, 35.35], [5.1, 1.32, 33.12], [7.68, 10.59, 33.24]], "relaxed_positions_A": [[4.0, 10.73, 7.19], [4.0, 2.08, 8.42], [1.99, 8.04, 8.78], [2.0, 0.02, 9.31], [2.0, 4.7, 10.43], [3.99, 7.69, 10.54], [2.0, 2.13, 11.23], [4.0, 10.26, 11.35], [4.0, 5.55, 12.45], [4.0, 2.52, 12.97], [2.0, 7.61, 13.3], [2.0, 5.22, 14.64], [2.0, 10.76, 15.23], [2.0, 2.07, 16.56], [0.0, 8.07, 16.89], [4.0, 0.01, 17.41], [0.0, 4.7, 18.55], [2.0, 7.66, 18.65], [0.0, 2.12, 19.35], [2.0, 10.24, 19.45], [2.0, 5.55, 20.58], [2.0, 2.52, 21.1], [4.0, 7.61, 21.43], [4.0, 5.22, 22.76], [4.0, 10.76, 23.36], [4.0, 2.07, 24.69], [2.0, 8.07, 25.02], [2.0, 11.09, 25.54], [1.99, 4.67, 26.66], [4.0, 7.68, 26.77], [1.99, 2.11, 27.48], [4.0, 10.25, 27.57], [3.99, 5.56, 28.66], [3.99, 2.5, 29.24], [1.98, 7.65, 29.48], [2.05, 5.31, 30.91], [0.01, 10.73, 7.19], [0.0, 2.08, 8.42], [5.99, 8.04, 8.78], [5.99, 0.02, 9.31], [5.99, 4.7, 10.43], [7.99, 7.69, 10.54], [5.99, 2.13, 11.23], [0.0, 10.26, 11.35], [7.99, 5.55, 12.45], [7.99, 2.52, 12.97], [5.99, 7.61, 13.3], [5.99, 5.22, 14.64], [5.99, 10.76, 15.23], [5.99, 2.07, 16.56], [4.0, 8.07, 16.89], [7.99, 0.01, 17.41], [4.0, 4.7, 18.55], [5.99, 7.66, 18.65], [4.0, 2.12, 19.35], [5.99, 10.24, 19.45], [5.99, 5.55, 20.58], [5.99, 2.52, 21.1], [7.99, 7.61, 21.43], [7.99, 5.22, 22.76], [7.99, 10.76, 23.36], [7.99, 2.07, 24.69], [5.99, 8.07, 25.02], [5.99, 0.01, 25.54], [5.99, 4.68, 26.64], [7.98, 7.67, 26.77], [6.0, 2.12, 27.48], [7.98, 10.24, 27.57], [-0.0, 5.56, 28.68], [0.0, 2.51, 29.26], [5.99, 7.58, 29.64], [5.96, 5.07, 30.72], [7.67, 5.08, 50.34], [2.35, 3.24, 50.4], [3.68, 5.09, 48.35], [1.01, 6.94, 48.33], [7.67, 5.09, 46.14], [2.34, 3.24, 46.14], [3.67, 5.09, 43.99], [1.01, 6.94, 43.99], [7.67, 5.09, 41.83], [2.34, 3.24, 41.83], [3.67, 5.09, 39.68], [1.01, 6.94, 39.68], [7.66, 5.08, 37.58], [2.31, 3.23, 37.51], [3.67, 5.05, 35.36], [1.06, 6.99, 35.44], [7.72, 5.12, 33.61], [2.4, 3.14, 33.21], [2.34, 8.78, 50.34], [5.01, 6.93, 50.4], [6.34, 8.78, 48.35], [3.67, 10.63, 48.33], [2.34, 8.79, 46.14], [5.0, 6.94, 46.14], [6.33, 8.79, 43.99], [3.67, 10.63, 43.99], [2.34, 8.79, 41.83], [5.0, 6.94, 41.83], [6.33, 8.79, 39.68], [3.67, 10.63, 39.68], [2.38, 8.81, 37.54], [5.02, 6.92, 37.55], [6.35, 8.84, 35.37], [3.68, 10.65, 35.28], [2.3, 8.77, 33.23], [4.93, 7.0, 33.45], [5.01, 1.39, 50.34], [7.68, 10.63, 50.4], [1.01, 1.39, 48.35], [6.34, 3.24, 48.33], [5.0, 1.39, 46.14], [7.67, 10.63, 46.14], [1.01, 1.39, 43.99], [6.33, 3.24, 43.99], [5.0, 1.39, 41.83], [7.67, 10.63, 41.83], [1.01, 1.39, 39.68], [6.33, 3.24, 39.68], [4.99, 1.37, 37.53], [7.67, 10.65, 37.55], [1.01, 1.32, 35.3], [6.31, 3.17, 35.35], [5.1, 1.31, 33.16], [7.68, 10.58, 33.24]], "largest_force_eV_per_A": 0.031}, "run_times": ["structure search with the learned potential PET-MAD and D3 (126 atoms): 176 s on 16 vCPUs (AMD EPYC).", "r²SCAN+rVV10 potentials and edges of a bulk crystal in our DFT code, 2 runs (2 to 12 atoms): 8 to 12 s each on 16 vCPUs (AMD EPYC).", "HSE06 band edges of a bulk crystal in our DFT code, 2 runs (2 to 12 atoms): 7 to 29 s each on 16 vCPUs (AMD EPYC).", "r²SCAN+rVV10 relaxation of a slab in our DFT code, 3 runs (54 to 126 atoms): 35 to 234 s each on 16 vCPUs (Intel Xeon).", "r²SCAN+rVV10 single point of a slab in our DFT code, 3 runs (54 to 126 atoms): 36 to 282 s each on 16 vCPUs (Intel Xeon)."]}